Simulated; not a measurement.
{"formula": "CsAuPaTe3", "space_group": "Cmcm", "property": "Bader charges", "method": {"name": "r²SCAN+rVV10, with Bader's analysis of the density", "program": "our DFT code", "known_error": "In our tests on over 100 crystals, our DFT code's and VASP's mean charges of an element differed by 0.01 e in the median, and by about 0.3 e at most, in perchlorates, where our DFT code's match a calculation with all the electrons."}, "notes": ["Sites are numbered by element in the order of the structure's list, and are given only where an element's atoms differ by 0.05 e or more.", "A Bader charge is not an oxidation state: in a salt it's usually smaller, and in an alloy it also counts how the atoms share the space.", "Our own script averages the atoms' charges, and gives any maximum of the density on a bond between two like atoms of a non-metal or metalloid to those atoms.", "The values leave out spin–orbit coupling.", "The remaining notes are on the crystal's structure and ground state.", "Few compounds of Pa have been made, so a missing competing phase is likelier than usual.", "A partly filled 5f shell has several states in r²SCAN, and a calculation can end in one that is up to 0.1 eV per atom above the lowest, with another gap and another ranking of the magnetic orders.", "With moments on an open 5f shell, the gap in r²SCAN+rVV10 was typically one to two thirds of HSE06's in our tests, both without spin–orbit coupling, which may narrow them.", "With spin–orbit coupling a gap in r²SCAN+rVV10 is usually too narrow, so it needn't be nearer the real one than the gap without.", "r²SCAN+rVV10 can choose the wrong magnetic order, or give one to a crystal that really has none."], "caution": "The crystal's structure or ground state is in some doubt; see the notes after the results.", "values": {"mean_charges_e": {"Cs": 0.77, "Au": -0.4, "Pa": 1.91, "Te": -0.76}, "charges_of_unlike_sites_e": {"Te1": -0.65, "Te2": -0.82}, "mean_basin_volumes_Å3": {"Cs": 37.9, "Au": 26.4, "Pa": 22.7, "Te": 42.1}}, "structure": {"cell": {"a": 4.446, "b": 16.678, "c": 11.502}, "sites": [["Cs", "4c", 0, 0.2503, 0.25], ["Au", "4c", 0, 0.5375, 0.25], ["Pa", "4a", 0, 0, 0], ["Te", "4c", 0, 0.9345, 0.25], ["Te", "8f", 0, 0.3736, 0.5483]], "relaxed_in": "r²SCAN+rVV10", "starting_structure": "a guess, made by putting other elements into another crystal's structure, and relaxing or resizing it with learned potentials"}, "ground_state": {"method": "r²SCAN+rVV10", "program": "our DFT code", "energy_above_hull_meV_per_atom": 0, "magnetic_order": "antiferromagnetic"}, "notes_on_the_results": {"notes": ["The remaining notes are on the crystal's structure and ground state.", "The ground state's moments on protactinium are the spins alone, without the orbital moments that spin–orbit coupling brings. The real moments on protactinium, and their order, may be quite different, or they may vanish.", "The ground state's band edges weren't searched for again with spin–orbit coupling, so its gap with that may be too wide."]}, "run_times": {"this_property": ["Our DFT code, r²SCAN+rVV10 single point with Bader charges (24 atoms, 48 k-points, spin-polarised): 12 min on 32 vCPUs (Intel Xeon)."]}}